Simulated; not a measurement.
{"formula": "Sc4Ni7Ge6", "space_group": "Im-3m", "property": "orbital make-up of the electronic states", "method": {"name": "r²SCAN, with Löwdin's projections of the states", "program": "our DFT code", "known_error": "In our tests on 61 crystals, our DFT code and VASP agreed within 0.05 eV on a centre and 1 point on a share nine times in ten, but another choice of orbitals often changes a share by 10 to 60% of itself, and typically moves a centre by 0.1 eV, or by 0.3 for an early metal's d and 0.7 for a metal's p."}, "notes": ["Our DFT code projects the states on free atoms' orbitals, made orthogonal by Löwdin's method, and our own script averages over energy, so counts and shares are approximate.", "A shell's centre is the mean energy of the middle 80% of its filled states, over all its element's atoms, and its marks are the means around their 10% and 90% points. Its count includes its share of the bonds, so a formally empty shell has one too.", "Energies are from the Fermi level, and states are counted down to −12 eV, or −17 for Sc 3d, Ge 4s and Ge 4p. A shell may have gaps between its marks, so its centre is a mean and needn't be a level. Weight in a distant band can pull a mark far out, and the centre too.", "Densities of states are of both spins, and are converged to about 5%, except beside narrow peaks and in dips. Those at the Fermi level are averaged over about 0.1 eV, so beside a steep edge they take in its tail.", "The rest of the states lies in shells that aren't named, such as most elements' outer s, or in no orbital, as between the atoms. Most metals' empty p shells aren't projected on, so their neighbours' counts and shares take in part of that weight.", "The d shell of Sc is wide enough to take in part of the neighbours' states, so its weight in the filled states and at the Fermi level can be too high."], "structure": {"cell": {"a": 7.867}, "sites": [["Sc", "8c", 0.25, 0.25, 0.25], ["Ni", "2a", 0, 0, 0], ["Ni", "12d", 0.25, 0, 0.5], ["Ge", "12e", 0.3196, 0, 0]], "relaxed_in": "r²SCAN", "starting_structure": "a guess, made by putting other elements into another crystal's structure, and relaxing or resizing it with learned potentials"}, "values": {"filled_shells": {"Sc 3d": {"electrons_per_atom": 2.0, "centre_eV": -2.66, "lower_mark_eV": -6.7, "upper_mark_eV": -0.4}, "Ni 3d": {"electrons_per_atom": 8.9, "centre_eV": -2.42, "lower_mark_eV": -3.8, "upper_mark_eV": -1.3}, "Ge 4s": {"electrons_per_atom": 1.5, "centre_eV": -9.36, "lower_mark_eV": -11.3, "upper_mark_eV": -4.4}, "Ge 4p": {"electrons_per_atom": 3.1, "centre_eV": -3.8, "lower_mark_eV": -6.7, "upper_mark_eV": -1.3}}, "states_at_the_fermi_level_per_eV_per_atom": 0.67, "mean_states_per_eV_per_atom_in_ranges_from_the_fermi_level": {"−1.5 to 0 eV": 0.49, "−0.3 to 0 eV": 0.48, "0 to 0.3 eV": 0.88, "0 to 1.5 eV": 0.47}, "shares_at_the_fermi_level_percent": {"Ni 3d": 48, "Sc 3d": 27, "Ge 4p": 20, "Ge 4s": 3, "the rest": 3}, "states_at_the_fermi_level_per_eV_per_atom_of_its_element": {"Sc 3d": 0.78, "Ni 3d": 0.77, "Ge 4s": 0.053, "Ge 4p": 0.37}}, "ground_state": {"method": "r²SCAN", "program": "our DFT code", "energy_above_hull_meV_per_atom": 26, "magnetic_order": "none"}, "notes_on_the_results": {"notes": ["Within 1.5 eV of the Fermi level the density of states, per eV and atom and averaged over about 0.1 eV, is highest (0.93) at +0.20 eV. It stays above half of that from −0.18 to +0.62 eV. Within 1.5 eV of the Fermi level it is lowest (0.14) at +1.10 eV."]}, "run_times": {"this_property": ["Our DFT code, r²SCAN single point with density of states (17 atoms, 7×7×7 k-mesh, 12×12×12 k-mesh for the density of states): 22 s on 16 vCPUs (AMD EPYC)."]}}